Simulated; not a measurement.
{"series": "Wet etching by H₃O⁺ (hydrolysis), with 3 further water molecules: M(OH)₃–NH₂", "what_changes": "the element M", "about": "These values are gathered from the members' own records, and the series may have further members that aren't given here. A pair of members is compared in the methods that have both. The methods disagree on it if two put it in opposite orders, each by more than any stated margin, and it's otherwise too close to tell if one is within that margin. Signs are counted likewise. A percentage is null where the mean size is within the margin. Agreement between methods doesn't show that they're right.", "quantities": [{"quantity": "the free-energy barrier at 25 °C, in kJ/mol, as the largest rise from the separate reactants, their complex or an intermediate", "methods_and_checks": ["Each cluster is a free molecule, whose name gives the bond that breaks after a dash, or as atoms 1 and 2 of its SMILES, and one step's rate isn't a film's etch rate. The functionals' values are def2-TZVPD single points by PySCF 2.15.1, in SMD water unless another continuum is named, on B3LYP-D4's structures, which a learned potential proposed, and with B3LYP-D4's vibrations. Any CCSD(T) is Psi4 1.11's DLPNO, with MP2's correction to the basis limit and ωB97M-V's solvation. The separate reactants are the cluster alone, and the etchant with its waters, each at 1 mol/L but for water, which is pure. Every method's barrier is along the path whose top is the lowest found by ωB97M-V, though it may start from a minimum beside that path, and every method's highest free energy is on that same path, which needn't be the lowest by the other methods. These calculations missed their check against measurements. ωB97M-V's barriers are 13 kJ/mol (17%) off on average for molecules in water, and order 49 of 53 clearly different pairs rightly, but its differences are about as far off as the measured ones are large. Against films' etch rates it's 27 kJ/mol (30%) off for Si, Ge and their compounds, and 44 (54%) too low for metals' oxides. It orders only 24 of 35 clear pairs of films rightly, and wrongly makes nitride faster than silica in dilute HF, and Ge slower than Si in H₂O₂.", "Water's own path also runs in such a bath, so a barrier above water's doesn't mean that this etchant slows the step.", {"for": ["Zr(OH)₃–NH₂", "Hf(OH)₃–NH₂"], "about": "A metal starts with at most four neighbours here, fewer than it has in many solids, and so may react far more easily than its film. Its levels include its uptake of water, which is taken to be fast, so they aren't like for like with a nonmetal's. It can take up only the case's own few waters, which it shares with any second metal, so it may still have too few."}], "members": [{"member": "Si(OH)₃–NH₂", "note": "Associative.", "ωB97M-V": 29.0, "PBE0-D3(BJ)": 29.0, "r²SCAN-D4": 23.7, "LC-ωPBE-D3(BJ)": 31.0, "CCSD(T)": 32.7, "ωB97M-V in C-PCM": 29.2}, {"member": "Ge(OH)₃–NH₂", "note": "Associative.", "ωB97M-V": 48.2, "PBE0-D3(BJ)": 41.3, "r²SCAN-D4": 45.0, "LC-ωPBE-D3(BJ)": 47.2, "ωB97M-V in C-PCM": 48.1}, {"member": "Zr(OH)₃–NH₂", "note": "Hydrolysis. The cluster's form has NH₃(Zr) and O(Zr) in place of the named form's NH₂(Zr) and OH(Zr), since none was found that is clearly lower by ωB97M-V.", "ωB97M-V": 48.9, "PBE0-D3(BJ)": 55.6, "r²SCAN-D4": 49.8, "LC-ωPBE-D3(BJ)": 54.6, "ωB97M-V in C-PCM": 53.0}, {"member": "Hf(OH)₃–NH₂", "note": "Hydrolysis.", "ωB97M-V": 42.9, "PBE0-D3(BJ)": 50.1, "r²SCAN-D4": 43.6, "LC-ωPBE-D3(BJ)": 49.3, "ωB97M-V in C-PCM": 49.3}], "agreement": {"margin": 4.0, "all methods": {"on_each_member's_sign": {"agree": 4, "disagree": 0}, "on_each_pair's_order": {"agree": 3, "disagree": 1, "too_close_to_tell": 2}}, "PBE0-D3(BJ) against ωB97M-V": {"on_each_member's_sign": {"agree": 4, "disagree": 0}, "on_each_pair's_order": {"agree": 4, "disagree": 1, "too_close_to_tell": 1}, "mean_difference": 1.75, "mean_absolute_difference_as_percent_of_the_mean_size": 12.3, "mean_absolute_difference_in_changes_between_members_as_percent_of_their_mean_size": 75.4}, "r²SCAN-D4 against ωB97M-V": {"on_each_member's_sign": {"agree": 4, "disagree": 0}, "on_each_pair's_order": {"agree": 4, "disagree": 0, "too_close_to_tell": 2}, "mean_difference": -1.73, "mean_absolute_difference_as_percent_of_the_mean_size": 6.0, "mean_absolute_difference_in_changes_between_members_as_percent_of_their_mean_size": 34.6}, "LC-ωPBE-D3(BJ) against ωB97M-V": {"on_each_member's_sign": {"agree": 4, "disagree": 0}, "on_each_pair's_order": {"agree": 4, "disagree": 0, "too_close_to_tell": 2}, "mean_difference": 3.28, "mean_absolute_difference_as_percent_of_the_mean_size": 8.9, "mean_absolute_difference_in_changes_between_members_as_percent_of_their_mean_size": 39.8}, "ωB97M-V in C-PCM against ωB97M-V": {"on_each_member's_sign": {"agree": 4, "disagree": 0}, "on_each_pair's_order": {"agree": 3, "disagree": 0, "too_close_to_tell": 3}, "mean_difference": 2.65, "mean_absolute_difference_as_percent_of_the_mean_size": 6.4, "mean_absolute_difference_in_changes_between_members_as_percent_of_their_mean_size": 36.0}}}, {"quantity": "the path's highest free energy above the separate reactants at 25 °C, in kJ/mol", "methods_and_checks": ["Each cluster is a free molecule, whose name gives the bond that breaks after a dash, or as atoms 1 and 2 of its SMILES, and one step's rate isn't a film's etch rate. The functionals' values are def2-TZVPD single points by PySCF 2.15.1, in SMD water unless another continuum is named, on B3LYP-D4's structures, which a learned potential proposed, and with B3LYP-D4's vibrations. Any CCSD(T) is Psi4 1.11's DLPNO, with MP2's correction to the basis limit and ωB97M-V's solvation. The separate reactants are the cluster alone, and the etchant with its waters, each at 1 mol/L but for water, which is pure. Every method's barrier is along the path whose top is the lowest found by ωB97M-V, though it may start from a minimum beside that path, and every method's highest free energy is on that same path, which needn't be the lowest by the other methods. These calculations missed their check against measurements. ωB97M-V's barriers are 13 kJ/mol (17%) off on average for molecules in water, and order 49 of 53 clearly different pairs rightly, but its differences are about as far off as the measured ones are large. Against films' etch rates it's 27 kJ/mol (30%) off for Si, Ge and their compounds, and 44 (54%) too low for metals' oxides. It orders only 24 of 35 clear pairs of films rightly, and wrongly makes nitride faster than silica in dilute HF, and Ge slower than Si in H₂O₂.", "Water's own path also runs in such a bath, so a barrier above water's doesn't mean that this etchant slows the step.", {"for": ["Zr(OH)₃–NH₂", "Hf(OH)₃–NH₂"], "about": "A metal starts with at most four neighbours here, fewer than it has in many solids, and so may react far more easily than its film. Its levels include its uptake of water, which is taken to be fast, so they aren't like for like with a nonmetal's. It can take up only the case's own few waters, which it shares with any second metal, so it may still have too few."}], "members": [{"member": "Si(OH)₃–NH₂", "ωB97M-V": 16.2, "PBE0-D3(BJ)": 14.7, "r²SCAN-D4": 7.6, "LC-ωPBE-D3(BJ)": 21.4, "CCSD(T)": 18.8, "ωB97M-V in C-PCM": 12.4}, {"member": "Ge(OH)₃–NH₂", "ωB97M-V": 22.1, "PBE0-D3(BJ)": 18.8, "r²SCAN-D4": 11.9, "LC-ωPBE-D3(BJ)": 26.8, "ωB97M-V in C-PCM": 19.4}, {"member": "Zr(OH)₃–NH₂", "ωB97M-V": -78.5, "PBE0-D3(BJ)": -53.9, "r²SCAN-D4": -68.4, "LC-ωPBE-D3(BJ)": -67.9, "ωB97M-V in C-PCM": -110.3}, {"member": "Hf(OH)₃–NH₂", "ωB97M-V": -94.1, "PBE0-D3(BJ)": -71.5, "r²SCAN-D4": -88.8, "LC-ωPBE-D3(BJ)": -85.6, "ωB97M-V in C-PCM": -108.8}], "agreement": {"margin": 4.0, "all methods": {"on_each_member's_sign": {"agree": 4, "disagree": 0}, "on_each_pair's_order": {"agree": 5, "disagree": 0, "too_close_to_tell": 1}}, "PBE0-D3(BJ) against ωB97M-V": {"on_each_member's_sign": {"agree": 4, "disagree": 0}, "on_each_pair's_order": {"agree": 6, "disagree": 0}, "mean_difference": 10.6, "mean_absolute_difference_as_percent_of_the_mean_size": 24.7, "mean_absolute_difference_in_changes_between_members_as_percent_of_their_mean_size": 24.3}, "r²SCAN-D4 against ωB97M-V": {"on_each_member's_sign": {"agree": 4, "disagree": 0}, "on_each_pair's_order": {"agree": 6, "disagree": 0}, "mean_difference": -0.85, "mean_absolute_difference_as_percent_of_the_mean_size": 16.2, "mean_absolute_difference_in_changes_between_members_as_percent_of_their_mean_size": 16.9}, "LC-ωPBE-D3(BJ) against ωB97M-V": {"on_each_member's_sign": {"agree": 4, "disagree": 0}, "on_each_pair's_order": {"agree": 6, "disagree": 0}, "mean_difference": 7.25, "mean_absolute_difference_as_percent_of_the_mean_size": 13.8, "mean_absolute_difference_in_changes_between_members_as_percent_of_their_mean_size": 4.7}, "ωB97M-V in C-PCM against ωB97M-V": {"on_each_member's_sign": {"agree": 4, "disagree": 0}, "on_each_pair's_order": {"agree": 5, "disagree": 0, "too_close_to_tell": 1}, "mean_difference": -13.2, "mean_absolute_difference_as_percent_of_the_mean_size": 25.1, "mean_absolute_difference_in_changes_between_members_as_percent_of_their_mean_size": 22.2}}}]}